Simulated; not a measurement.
{"series": "The cleavage of diamond-cubic crystals on (1 0 0)", "what_changes": "the crystal", "about": "These values are gathered from the members' own records, and the series may have further members that aren't given here. A pair of members is compared in the methods that have both. The methods disagree on it if two put it in opposite orders, each by more than any stated margin, and it's otherwise too close to tell if one is within that margin. Signs are counted likewise. A percentage is null where the mean size is within the margin. Agreement between methods doesn't show that they're right.", "quantities": [{"quantity": "the lowest relaxed work of separation, in J/m²", "methods_and_checks": ["The work of separation is the energy to part the crystal at a cut, per unit area, and so is the sum of the two new faces' energies. The rigid one moves the two sides apart with no atom relaxed, and the traction is its slope with the opening. r²SCAN relaxed a member in VASP 6.6.1 (a patched build), and any other functional is a single point on its structures, strained to its own lattice but for HSE06 and r²SCAN+rVV10. On the cases calculated so far, the main method missed its check against published measurements, most of them taken from abstracts or at second hand: Griffith's toughness was off by 31% (0.18 MPa√m) at the median of 37 measured planes of brittle crystals, and too low in 25, and the order was right in 92% of the pairs whose measurements differ by over 30%. The plane of lowest toughness was one that is seen to cleave most readily in 36 of 47 crystals."], "members": [{"member": "C", "note": "From either of two starts, a single point for PBEsol's value kept under half the moments of the state that it repeats, so it may be another magnetic state's. The grid moves Bader's charges by up to 0.07 e among a slab's like atoms, so their mean is given, and a smaller charge means nothing. HSE06 ended with another total moment than r²SCAN's, so its value may be another state's.", "r2SCAN": 10.38, "PBEsol": 10.26, "r2SCAN+rVV10": 11.13, "HSE06": 10.53}, {"member": "Si", "note": "From either of two starts, a single point for PBEsol's value kept under half the moments of the state that it repeats, so it may be another magnetic state's. The grid moves Bader's charges by up to 0.07 e among a slab's like atoms, so their mean is given, and a smaller charge means nothing.", "r2SCAN": 2.93, "PBEsol": 2.68, "r2SCAN+rVV10": 3.2, "HSE06": 2.87}, {"member": "Ge", "note": "From either of two starts, a single point for PBEsol's value kept under half the moments of the state that it repeats, so it may be another magnetic state's.", "r2SCAN": 2.12, "PBEsol": 1.917, "r2SCAN+rVV10": 2.39, "HSE06": 2.05}], "agreement": {"margin": 0.03, "all methods": {"on_each_member's_sign": {"agree": 3, "disagree": 0}, "on_each_pair's_order": {"agree": 3, "disagree": 0}}, "PBEsol against r2SCAN": {"on_each_member's_sign": {"agree": 3, "disagree": 0}, "on_each_pair's_order": {"agree": 3, "disagree": 0}, "mean_difference": -0.191, "mean_absolute_difference_as_percent_of_the_mean_size": 3.7, "mean_absolute_difference_in_changes_between_members_as_percent_of_their_mean_size": 1.6}, "r2SCAN+rVV10 against r2SCAN": {"on_each_member's_sign": {"agree": 3, "disagree": 0}, "on_each_pair's_order": {"agree": 3, "disagree": 0}, "mean_difference": 0.43, "mean_absolute_difference_as_percent_of_the_mean_size": 8.4, "mean_absolute_difference_in_changes_between_members_as_percent_of_their_mean_size": 5.8}, "HSE06 against r2SCAN": {"on_each_member's_sign": {"agree": 3, "disagree": 0}, "on_each_pair's_order": {"agree": 3, "disagree": 0}, "mean_difference": 0.00667, "mean_absolute_difference_as_percent_of_the_mean_size": 1.8, "mean_absolute_difference_in_changes_between_members_as_percent_of_their_mean_size": 2.7}}}, {"quantity": "the rigid work of separation, in J/m²", "methods_and_checks": ["The work of separation is the energy to part the crystal at a cut, per unit area, and so is the sum of the two new faces' energies. The rigid one moves the two sides apart with no atom relaxed, and the traction is its slope with the opening. r²SCAN relaxed a member in VASP 6.6.1 (a patched build), and any other functional is a single point on its structures, strained to its own lattice but for HSE06 and r²SCAN+rVV10. On the cases calculated so far, the main method missed its check against published measurements, most of them taken from abstracts or at second hand: Griffith's toughness was off by 31% (0.18 MPa√m) at the median of 37 measured planes of brittle crystals, and too low in 25, and the order was right in 92% of the pairs whose measurements differ by over 30%. The plane of lowest toughness was one that is seen to cleave most readily in 36 of 47 crystals."], "members": [{"member": "C", "note": "From either of two starts, a single point for PBEsol's value kept under half the moments of the state that it repeats, so it may be another magnetic state's. The grid moves Bader's charges by up to 0.07 e among a slab's like atoms, so their mean is given, and a smaller charge means nothing. HSE06 ended with another total moment than r²SCAN's, so its value may be another state's.", "r2SCAN": 18.55, "PBEsol": 18.45, "r2SCAN+rVV10": 19.22}, {"member": "Si", "note": "From either of two starts, a single point for PBEsol's value kept under half the moments of the state that it repeats, so it may be another magnetic state's. The grid moves Bader's charges by up to 0.07 e among a slab's like atoms, so their mean is given, and a smaller charge means nothing.", "r2SCAN": 4.86, "PBEsol": 4.59, "r2SCAN+rVV10": 5.12}, {"member": "Ge", "note": "From either of two starts, a single point for PBEsol's value kept under half the moments of the state that it repeats, so it may be another magnetic state's.", "r2SCAN": 3.44, "PBEsol": 3.25, "r2SCAN+rVV10": 3.72}], "agreement": {"margin": 0.03, "all methods": {"on_each_member's_sign": {"agree": 3, "disagree": 0}, "on_each_pair's_order": {"agree": 3, "disagree": 0}}, "PBEsol against r2SCAN": {"on_each_member's_sign": {"agree": 3, "disagree": 0}, "on_each_pair's_order": {"agree": 3, "disagree": 0}, "mean_difference": -0.187, "mean_absolute_difference_as_percent_of_the_mean_size": 2.1, "mean_absolute_difference_in_changes_between_members_as_percent_of_their_mean_size": 1.1}, "r2SCAN+rVV10 against r2SCAN": {"on_each_member's_sign": {"agree": 3, "disagree": 0}, "on_each_pair's_order": {"agree": 3, "disagree": 0}, "mean_difference": 0.403, "mean_absolute_difference_as_percent_of_the_mean_size": 4.5, "mean_absolute_difference_in_changes_between_members_as_percent_of_their_mean_size": 2.7}}}, {"quantity": "the peak of the rigid traction, in GPa", "methods_and_checks": ["The work of separation is the energy to part the crystal at a cut, per unit area, and so is the sum of the two new faces' energies. The rigid one moves the two sides apart with no atom relaxed, and the traction is its slope with the opening. r²SCAN relaxed a member in VASP 6.6.1 (a patched build), and any other functional is a single point on its structures, strained to its own lattice but for HSE06 and r²SCAN+rVV10. On the cases calculated so far, the main method missed its check against published measurements, most of them taken from abstracts or at second hand: Griffith's toughness was off by 31% (0.18 MPa√m) at the median of 37 measured planes of brittle crystals, and too low in 25, and the order was right in 92% of the pairs whose measurements differ by over 30%. The plane of lowest toughness was one that is seen to cleave most readily in 36 of 47 crystals."], "members": [{"member": "C", "note": "From either of two starts, a single point for PBEsol's value kept under half the moments of the state that it repeats, so it may be another magnetic state's. The grid moves Bader's charges by up to 0.07 e among a slab's like atoms, so their mean is given, and a smaller charge means nothing. HSE06 ended with another total moment than r²SCAN's, so its value may be another state's.", "r2SCAN": 222.7, "PBEsol": 213.2, "r2SCAN+rVV10": 223.4}, {"member": "Si", "note": "From either of two starts, a single point for PBEsol's value kept under half the moments of the state that it repeats, so it may be another magnetic state's. The grid moves Bader's charges by up to 0.07 e among a slab's like atoms, so their mean is given, and a smaller charge means nothing.", "r2SCAN": 34.0, "PBEsol": 30.4, "r2SCAN+rVV10": 34.1}, {"member": "Ge", "note": "From either of two starts, a single point for PBEsol's value kept under half the moments of the state that it repeats, so it may be another magnetic state's.", "r2SCAN": 24.3, "PBEsol": 21.2, "r2SCAN+rVV10": 25.0}], "agreement": {"margin": 0.3, "all methods": {"on_each_member's_sign": {"agree": 3, "disagree": 0}, "on_each_pair's_order": {"agree": 3, "disagree": 0}}, "PBEsol against r2SCAN": {"on_each_member's_sign": {"agree": 3, "disagree": 0}, "on_each_pair's_order": {"agree": 3, "disagree": 0}, "mean_difference": -5.4, "mean_absolute_difference_as_percent_of_the_mean_size": 5.8, "mean_absolute_difference_in_changes_between_members_as_percent_of_their_mean_size": 3.2}, "r2SCAN+rVV10 against r2SCAN": {"on_each_member's_sign": {"agree": 3, "disagree": 0}, "on_each_pair's_order": {"agree": 3, "disagree": 0}, "mean_difference": 0.5, "mean_absolute_difference_as_percent_of_the_mean_size": 0.5, "mean_absolute_difference_in_changes_between_members_as_percent_of_their_mean_size": 0.3}}}, {"quantity": "Griffith's toughness at its least, in MPa√m", "methods_and_checks": ["The work of separation is the energy to part the crystal at a cut, per unit area, and so is the sum of the two new faces' energies. The rigid one moves the two sides apart with no atom relaxed, and the traction is its slope with the opening. r²SCAN relaxed a member in VASP 6.6.1 (a patched build), and any other functional is a single point on its structures, strained to its own lattice but for HSE06 and r²SCAN+rVV10. On the cases calculated so far, the main method missed its check against published measurements, most of them taken from abstracts or at second hand: Griffith's toughness was off by 31% (0.18 MPa√m) at the median of 37 measured planes of brittle crystals, and too low in 25, and the order was right in 92% of the pairs whose measurements differ by over 30%. The plane of lowest toughness was one that is seen to cleave most readily in 36 of 47 crystals."], "members": [{"member": "C", "note": "From either of two starts, a single point for PBEsol's value kept under half the moments of the state that it repeats, so it may be another magnetic state's. The grid moves Bader's charges by up to 0.07 e among a slab's like atoms, so their mean is given, and a smaller charge means nothing. HSE06 ended with another total moment than r²SCAN's, so its value may be another state's.", "r2SCAN": 3.46}, {"member": "Si", "note": "From either of two starts, a single point for PBEsol's value kept under half the moments of the state that it repeats, so it may be another magnetic state's. The grid moves Bader's charges by up to 0.07 e among a slab's like atoms, so their mean is given, and a smaller charge means nothing.", "r2SCAN": 0.7}, {"member": "Ge", "note": "From either of two starts, a single point for PBEsol's value kept under half the moments of the state that it repeats, so it may be another magnetic state's.", "r2SCAN": 0.52}]}]}